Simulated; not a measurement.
{"material": "Ia-3 Mg₃P₂(110) on I4/mmm Bi₂O₂Se(103)", "family": "junctions of semiconductors and insulators", "design": {"substrate": "Bi2O2Se", "film": "Mg3P2", "fit": 1}, "method": "One abrupt interface between two stoichiometric slabs in vacuum, at 0 K, with the film strained to the substrate. Indices are on the axes of each space group's standard setting. Each crystal was relaxed beforehand in r²SCAN+rVV10 in VASP. The learned potential PET-MAD ranked its faces and endings, and with D3 chose the arrangement, and but for magnetic metals and some other magnets set the film's thinning and inner displacements and each slab's far face, which DFT holds as they are. r²SCAN+rVV10 in our DFT code (PAW, 480 eV, dipole correction) relaxed up to 6 Å on each side of the interface, and the same atoms of each slab alone, for up to three pairs of endings. The values are those of the pair with the highest work of separation less the cost of its two cuts, which is the potential's less what the bare slabs gain in DFT. Band edges are those of the unstrained bulk crystals in HSE06, plus any spin–orbit shift, lined up by the atoms' potentials in each slab's middle, and followed to the interface along any field there. The spin–orbit shifts of Bi₂O₂Se are HSE06's own, on that build. They're how far the whole zone's edges move, against the mean potential, when the coupling is turned on.", "check_against_measurements": {"summary": "The valence offsets were compared with published measurements on 103 pairs, whatever face was measured, and the conduction offsets on 40, many of them derived from measured gaps. They were 0.91 and 0.93 eV off (root mean square). Half of the valence offsets were within 0.38 eV, but 19 missed by over 1 eV, and the worst by 3.9 eV. Sorted afterwards, those with a face that is said to be made neutral by a partly filled plane, or with a warning of a field, did no better than predicting no change, and those with a gap of over 6 eV were about 1.2 eV off. The work and the dipole are unchecked. About a fifth of the library was added after this comparison: most of its magnets, ordered alloys and semimetals, every crystal of over 24 atoms, and those with Pr, Nd or a noble gas.", "properties": {"valence offset": {"bar": "missed, with a mean error in a change of 0.92 eV, against a bar of 0.35 and 1.76 for predicting no change", "least_change_taken_as_resolved": "0.95 eV"}, "conduction offset": {"bar": "missed, with a mean error in a change of 0.70 eV, against a bar of 0.35 and 1.42 for predicting no change", "least_change_taken_as_resolved": "0.95 eV"}}}, "known_limit": "Our DFT code often warns that a k-mesh, which is shifted off Γ, lacks the crystal's symmetry. For 107 bulk crystals with that warning, the HSE06 gaps were within 0.1 eV of VASP's. Its effect on the slabs is untested.", "warnings": ["Only those faces of Mg₃P₂ that have small cells were tried, so it may have one of lower energy.", "Nothing tests how far the two crystals would react in time, or whether this interface could be grown. Other faces, endings or oxygen contents can give very different values."], "caution": "Some of these results are doubtful; see the notes after them.", "substrate": {"formula": "Bi2O2Se", "space_group": "I4/mmm", "lattice_lengths_A": [3.884, 3.884, 12.224], "face": "(103)", "cells_in_the_ending": 1, "outer_planes_before_relaxing": "O, BiSe at 0.6 Å, Bi at 0.9 Å, O at 1.4 Å", "on_the_relaxed_bare_face": "each element's outermost atom lies at a depth of 0.0 Å for O, 0.6 Å for Bi and 0.8 Å for Se", "hse06_gap_eV": 0.86, "r2scan_rvv10_gap_without_spin_orbit_coupling_eV": 0.85, "spin_orbit_coupling_included": true, "bare_ionisation_energy_eV": 5.47, "bare_electron_affinity_eV": 4.62}, "film": {"formula": "Mg3P2", "space_group": "Ia-3", "lattice_lengths_A": [11.969, 11.969, 11.969], "face": "(110)", "cells_in_the_ending": 1, "outer_planes_before_relaxing": "Mg₄P₃, Mg₂P at 0.4 Å, Mg₃P₃ at 2.2 Å, Mg₃P at 2.5 Å", "on_the_relaxed_bare_face": "each element's outermost atom lies at a depth of 0.0 Å for P and 0.3 Å for Mg", "note": "The lattice lengths are the unstrained crystal's, and the bare levels the strained film's.", "hse06_gap_eV": 2.23, "r2scan_rvv10_gap_without_spin_orbit_coupling_eV": 1.91, "spin_orbit_coupling_included": false, "bare_ionisation_energy_eV": 5.51, "bare_electron_affinity_eV": 3.28}, "fit": "1 cell of Mg₃P₂(110) on 3 of Bi₂O₂Se(103), with [1-11] along [3-3-1], in 98.4 Å² and 220 atoms; the film is strained by −0.2% and −2.6% in the plane and +1.1% along its normal", "values": {"valence_offset_eV": -0.07, "conduction_offset_eV": 1.3, "work_of_separation_J_per_m2": 1.36, "shortest_distance_across_A": 1.93, "interface_dipole_eV": -0.04, "alignment": "between types I and II, as the two valence edges are nearly level"}, "standard_errors": {"valence_offset_eV": 0.17, "conduction_offset_eV": 0.17, "interface_dipole_eV": 0.12, "shortest_distance_across_A": 0.02}, "definitions": {"valence_offset_eV": "The film's valence edge less the substrate's.", "conduction_offset_eV": "The film's conduction edge less the substrate's.", "work_of_separation_J_per_m2": "The energy to part the interface into two relaxed slabs, with the film still strained.", "shortest_distance_across_A": "The shortest distance between an atom of the substrate and one of the film.", "interface_dipole_eV": "How far joining raises the film's levels against the substrate's, from where a common vacuum level puts them.", "standard_errors": "Rough allowances for tied endings, a field in a slab, charge in r²SCAN's bands or a semimetal's gap on the k-mesh. They aren't statistical, and leave out the method's own error."}, "search": ["the learned potential PET-MAD, with D3's dispersion, relaxed 32 placings of 2 pairs of endings, and has a work of separation of 1.40 J/m² for this one", "Bi₂O₂Se ends, before relaxing and in one cell of its face, in O, BiSe at 0.6 Å, Bi at 0.9 Å, O at 1.4 Å", "Mg₃P₂ ends, before relaxing and in one cell of its face, in Mg₄P₃, Mg₂P at 0.4 Å, Mg₃P₃ at 2.2 Å, Mg₃P at 2.5 Å"], "other_endings": ["in the same DFT with Mg₃P₂ ending in Mg₃P₃, Mg₃P at 0.5 Å, Mg₄P₃ at 2.3 Å, Mg₂P at 2.5 Å, which ranks 0.01 J/m² behind: valence offset +0.28 eV, conduction offset +1.65 eV, dipole +0.21 eV and work of separation 1.35 J/m², with a bare ionisation energy of 5.41 eV for Mg₃P₂ and Mg–O nearest across (its joined cell's furthest atom, of Mg, moved 0.98 Å)", "another pair of endings ties with the first, in this ranking or in the potential's alone, so its values could have come first"], "bonding": "shortest distance across 1.93 Å (Mg–O, the film's atom first); contacts within 1.17 times their covalent radii and 0.7 Å of both atoms' shortest: Mg–O 3.0 per nm² at 1.93–1.98 Å, Mg–Se 3.0 per nm² at 2.60–2.72 Å, P–Bi 3.0 per nm² at 2.65–2.77 Å", "structure": {"cell_A": [[-5.827, -8.444, 0.0], [5.827, -8.444, 0.0], [0.0, 0.0, 56.0]], "symbols": "O Bi Se Bi O O Bi Se Bi O O Bi Se Bi O O Bi Se Bi O O Bi Se Bi O O Bi Se Bi O O Bi Se Bi O O Bi Se Bi O O Bi Se Bi O O Bi Se Bi O O Bi Se Bi O O Bi Se Bi O O Bi Se Bi O O Bi Se Bi O O Bi Se Bi O O Bi Se Bi O O Bi Se Bi O O Bi Se Bi O O Bi Se Bi O O Bi Se Bi O O Bi Se Bi O O Bi Se Bi O O Bi Se Bi O O Bi Se Bi O Mg Mg P Mg P P Mg P Mg Mg P Mg Mg Mg P P Mg Mg Mg P Mg Mg P Mg P P Mg P Mg Mg P Mg Mg Mg P P Mg Mg Mg P Mg Mg P Mg P P Mg P Mg Mg P Mg Mg Mg P P Mg Mg Mg P Mg Mg P Mg P P Mg P Mg Mg P Mg Mg Mg P P Mg Mg Mg P Mg Mg P Mg P P Mg P Mg Mg P Mg Mg Mg P P Mg Mg Mg P", "substrate_atoms": 120, "positions_from_the_learned_potential_A": [[-0.03, -1.76, 6.74], [-0.02, -4.0, 7.27], [-1.95, -6.45, 7.53], [3.8, -9.37, 7.57], [-1.96, -3.07, 8.08], [-0.01, -4.31, 9.46], [-0.0, -6.6, 9.87], [0.03, -0.81, 10.1], [-1.95, -3.46, 10.42], [-1.95, -5.65, 10.88], [-0.0, -7.04, 12.25], [3.88, -9.29, 12.78], [-0.0, -3.49, 12.95], [-1.94, -6.13, 13.12], [-1.94, -8.38, 13.65], [3.88, -9.72, 15.06], [-1.94, -3.53, 15.59], [-0.0, -6.17, 15.76], [-0.0, -0.36, 15.93], [-0.0, -2.62, 16.46], [-1.94, -3.96, 17.87], [-1.94, -6.21, 18.41], [3.88, -8.85, 18.57], [-0.0, -3.04, 18.74], [-0.0, -5.3, 19.28], [-1.94, -6.64, 20.68], [-0.0, -0.44, 21.22], [-1.94, -3.08, 21.39], [-0.0, -5.72, 21.55], [-0.0, -7.98, 22.09], [-0.01, -0.8, 23.51], [0.07, -3.04, 23.94], [-1.96, -5.79, 24.16], [-0.0, -8.42, 24.35], [3.85, -10.62, 24.78], [-0.03, -3.49, 26.11], [0.12, -5.61, 26.58], [-1.85, -8.44, 26.98], [3.86, -11.05, 27.01], [-1.65, -4.74, 27.79], [-1.97, -10.2, 6.74], [-1.97, -12.44, 7.27], [1.93, -6.45, 7.53], [-3.96, -9.37, 7.57], [1.92, -3.07, 8.08], [-1.95, -12.75, 9.46], [3.88, -6.6, 9.87], [-1.92, -9.25, 10.1], [1.93, -3.46, 10.42], [1.93, -5.65, 10.88], [3.88, -7.04, 12.25], [-3.88, -9.29, 12.78], [-1.94, -11.93, 12.95], [1.94, -6.13, 13.12], [1.94, -8.38, 13.65], [-3.88, -9.72, 15.06], [1.94, -3.53, 15.59], [3.88, -6.17, 15.76], [-1.94, -8.81, 15.93], [-1.94, -11.06, 16.46], [1.94, -3.96, 17.87], [1.94, -6.21, 18.41], [-3.88, -8.85, 18.57], [-1.94, -11.49, 18.74], [-1.94, -13.74, 19.28], [1.94, -6.64, 20.68], [-1.94, -8.89, 21.22], [1.94, -3.08, 21.39], [3.88, -5.72, 21.55], [3.88, -7.98, 22.09], [-1.91, -9.31, 23.48], [-1.97, -11.62, 24.11], [1.93, -5.74, 24.2], [3.84, -8.37, 24.3], [-3.85, -10.61, 24.79], [-1.92, -11.98, 26.37], [4.16, -6.2, 27.25], [1.87, -8.42, 27.05], [-3.67, -11.07, 27.32], [1.56, -4.71, 27.93], [1.91, -10.2, 6.74], [1.92, -12.44, 7.27], [-0.01, -14.9, 7.53], [-0.08, -9.37, 7.57], [-0.02, -11.51, 8.08], [1.93, -12.75, 9.46], [-3.89, -6.6, 9.87], [1.97, -9.25, 10.1], [-0.01, -11.91, 10.42], [-0.01, -14.09, 10.88], [-3.88, -7.04, 12.25], [-0.0, -9.29, 12.78], [1.94, -11.93, 12.95], [-0.0, -14.57, 13.12], [-0.0, -16.82, 13.65], [-0.0, -9.72, 15.06], [-0.0, -11.97, 15.59], [-3.88, -6.17, 15.76], [1.94, -8.81, 15.93], [1.94, -11.06, 16.46], [-0.0, -12.4, 17.87], [-0.0, -14.65, 18.41], [-0.0, -8.85, 18.57], [1.94, -11.49, 18.74], [1.94, -13.74, 19.28], [-0.0, -15.08, 20.68], [1.94, -8.89, 21.22], [-0.0, -11.53, 21.39], [-3.88, -5.72, 21.55], [-3.88, -7.98, 22.09], [1.92, -9.31, 23.47], [1.94, -11.66, 24.04], [-0.03, -14.26, 24.27], [-3.82, -8.35, 24.33], [0.01, -10.69, 24.95], [1.99, -12.0, 26.32], [-3.52, -6.16, 27.52], [-5.74, -8.37, 27.37], [0.08, -11.24, 27.15], [0.02, -13.31, 28.1], [-1.22, -2.33, 49.08], [4.49, -6.73, 49.09], [0.15, -13.26, 49.26], [-0.53, -6.57, 48.81], [0.19, -0.3, 49.02], [0.14, -8.83, 49.08], [1.01, -11.06, 48.8], [0.27, -4.27, 48.86], [-4.12, -10.65, 48.58], [-4.25, -6.66, 48.51], [3.03, -10.73, 47.16], [-1.35, -9.01, 47.06], [-0.95, -12.99, 47.02], [1.64, -8.52, 47.07], [3.33, -6.68, 46.85], [-2.37, -6.66, 46.9], [1.71, -4.78, 46.78], [4.79, -8.83, 46.73], [-1.37, -4.32, 46.75], [-2.68, -11.09, 46.64], [-4.07, -6.58, 45.0], [1.83, -11.01, 44.94], [0.25, -8.97, 44.93], [1.43, -2.31, 44.76], [0.21, -4.54, 44.73], [0.22, -13.0, 44.72], [-0.95, -6.81, 44.68], [-5.62, -8.58, 44.54], [4.43, -6.53, 44.52], [-1.28, -10.95, 44.47], [-2.68, -6.47, 42.81], [1.82, -4.75, 42.73], [1.41, -8.72, 42.73], [-1.29, -4.28, 42.69], [2.86, -10.88, 42.6], [-2.94, -10.88, 42.6], [4.54, -9.04, 42.51], [1.41, -13.05, 42.47], [-4.0, -8.56, 42.47], [3.14, -6.85, 42.39], [-1.28, -10.81, 40.73], [-1.4, -6.79, 40.67], [0.21, -4.74, 40.67], [-0.98, -14.98, 40.51], [0.23, -8.77, 40.46], [-5.6, -8.77, 40.46], [1.43, -2.57, 40.42], [0.24, -12.81, 40.26], [1.85, -10.75, 40.25], [1.73, -6.73, 40.19], [-2.68, -10.7, 38.53], [4.46, -8.98, 38.46], [-0.96, -4.5, 38.45], [-4.08, -8.51, 38.41], [-2.41, -6.67, 38.32], [3.4, -6.67, 38.32], [1.74, -13.26, 38.23], [-0.96, -8.83, 38.19], [-1.37, -12.79, 38.19], [3.14, -11.08, 38.12], [1.73, -6.59, 36.45], [-3.98, -11.01, 36.4], [0.24, -0.52, 36.39], [1.43, -10.75, 36.23], [0.23, -12.99, 36.18], [0.23, -4.55, 36.18], [-0.98, -15.24, 36.14], [0.22, -8.58, 35.98], [-1.39, -6.53, 35.97], [-1.28, -2.51, 35.92], [3.11, -6.45, 34.27], [1.86, -13.17, 34.21], [-4.37, -8.73, 34.24], [-1.31, -12.71, 34.19], [-2.96, -10.88, 34.07], [2.87, -10.85, 34.06], [-1.25, -9.04, 33.88], [1.39, -4.6, 33.89], [1.8, -8.54, 33.84], [-2.66, -6.85, 33.88], [-1.3, -2.38, 32.18], [4.48, -6.78, 32.23], [0.21, -13.14, 32.22], [-0.99, -6.53, 31.95], [0.21, -0.37, 32.03], [0.23, -8.72, 31.71], [1.42, -10.98, 31.83], [0.23, -4.36, 31.64], [-3.94, -10.73, 31.7], [-4.21, -6.74, 31.87], [3.17, -10.68, 29.99], [-1.58, -8.83, 29.67], [-0.7, -13.06, 29.92], [1.88, -8.55, 29.67], [3.53, -6.67, 29.89], [-2.76, -6.67, 29.99], [1.92, -4.79, 29.82], [4.96, -8.8, 29.75], [-1.6, -4.48, 29.74], [-2.38, -11.16, 29.77]], "relaxed_positions_A": [[-0.03, -1.76, 6.74], [-0.02, -4.0, 7.27], [-1.95, -6.45, 7.53], [3.8, -9.37, 7.57], [-1.96, -3.07, 8.08], [-0.01, -4.31, 9.46], [-0.0, -6.6, 9.87], [0.03, -0.81, 10.1], [-1.95, -3.46, 10.42], [-1.95, -5.65, 10.88], [0.0, -7.04, 12.25], [3.88, -9.29, 12.78], [0.0, -3.49, 12.95], [-1.94, -6.13, 13.12], [-1.94, -8.38, 13.65], [3.88, -9.72, 15.06], [-1.94, -3.53, 15.59], [0.0, -6.17, 15.76], [0.0, -0.36, 15.93], [0.0, -2.62, 16.46], [-1.94, -3.96, 17.87], [-1.94, -6.21, 18.41], [3.88, -8.85, 18.57], [0.0, -3.04, 18.74], [0.0, -5.3, 19.28], [-1.94, -6.64, 20.68], [0.0, -0.44, 21.22], [-1.94, -3.08, 21.39], [0.0, -5.72, 21.55], [0.0, -7.98, 22.09], [-0.01, -0.81, 23.51], [0.07, -3.04, 23.94], [-1.97, -5.81, 24.17], [-0.0, -8.42, 24.34], [3.85, -10.63, 24.78], [-0.03, -3.49, 26.11], [0.13, -5.59, 26.59], [-1.86, -8.47, 26.99], [3.84, -11.02, 27.01], [-1.66, -4.75, 27.8], [-1.97, -10.2, 6.74], [-1.97, -12.44, 7.27], [1.93, -6.45, 7.53], [-3.96, -9.37, 7.57], [1.92, -3.07, 8.08], [-1.95, -12.75, 9.46], [3.88, -6.6, 9.87], [-1.92, -9.25, 10.1], [1.93, -3.46, 10.42], [1.93, -5.65, 10.88], [3.88, -7.04, 12.25], [-3.88, -9.29, 12.78], [-1.94, -11.93, 12.95], [1.94, -6.13, 13.12], [1.94, -8.38, 13.65], [-3.88, -9.72, 15.06], [1.94, -3.53, 15.59], [3.88, -6.17, 15.76], [-1.94, -8.81, 15.93], [-1.94, -11.06, 16.46], [1.94, -3.96, 17.87], [1.94, -6.21, 18.41], [-3.88, -8.85, 18.57], [-1.94, -11.49, 18.74], [-1.94, -13.74, 19.28], [1.94, -6.64, 20.68], [-1.94, -8.89, 21.22], [1.94, -3.08, 21.39], [3.88, -5.72, 21.55], [3.88, -7.98, 22.09], [-1.91, -9.31, 23.48], [-1.98, -11.6, 24.1], [1.93, -5.75, 24.21], [3.85, -8.37, 24.29], [-3.85, -10.61, 24.78], [-1.92, -11.98, 26.38], [4.2, -6.16, 27.23], [1.87, -8.48, 27.05], [-3.66, -11.05, 27.32], [1.55, -4.7, 27.95], [1.91, -10.2, 6.74], [1.92, -12.44, 7.27], [-0.01, -14.9, 7.53], [-0.08, -9.37, 7.57], [-0.02, -11.51, 8.08], [1.93, -12.75, 9.46], [-3.89, -6.6, 9.87], [1.97, -9.25, 10.1], [-0.01, -11.91, 10.42], [-0.01, -14.09, 10.88], [-3.88, -7.04, 12.25], [0.0, -9.29, 12.78], [1.94, -11.93, 12.95], [0.0, -14.57, 13.12], [0.0, -16.82, 13.65], [0.0, -9.72, 15.06], [0.0, -11.97, 15.59], [-3.88, -6.17, 15.76], [1.94, -8.81, 15.93], [1.94, -11.06, 16.46], [0.0, -12.4, 17.87], [0.0, -14.65, 18.41], [0.0, -8.85, 18.57], [1.94, -11.49, 18.74], [1.94, -13.74, 19.28], [0.0, -15.08, 20.68], [1.94, -8.89, 21.22], [0.0, -11.53, 21.39], [-3.88, -5.72, 21.55], [-3.88, -7.98, 22.09], [1.92, -9.32, 23.47], [1.95, -11.64, 24.04], [-0.04, -14.28, 24.29], [-3.83, -8.35, 24.33], [0.01, -10.7, 24.95], [1.98, -12.01, 26.33], [-3.48, -6.15, 27.51], [-5.74, -8.39, 27.35], [0.09, -11.21, 27.13], [0.02, -13.31, 28.09], [-1.22, -2.32, 49.13], [4.48, -6.73, 49.14], [0.15, -13.26, 49.31], [-0.53, -6.56, 48.86], [0.18, -0.3, 49.07], [0.14, -8.83, 49.12], [1.01, -11.06, 48.85], [0.27, -4.27, 48.91], [-4.12, -10.65, 48.62], [-4.25, -6.66, 48.56], [3.03, -10.73, 47.21], [-1.35, -9.01, 47.11], [-0.95, -12.99, 47.06], [1.64, -8.52, 47.11], [3.33, -6.68, 46.89], [-2.38, -6.66, 46.95], [1.71, -4.78, 46.83], [4.79, -8.83, 46.77], [-1.37, -4.32, 46.8], [-2.68, -11.09, 46.68], [-4.07, -6.58, 45.04], [1.82, -11.01, 44.99], [0.24, -8.97, 44.97], [1.42, -2.31, 44.8], [0.21, -4.54, 44.77], [0.22, -13.0, 44.77], [-0.95, -6.8, 44.72], [-5.62, -8.58, 44.59], [4.43, -6.53, 44.57], [-1.28, -10.95, 44.52], [-2.68, -6.47, 42.86], [1.82, -4.75, 42.78], [1.41, -8.71, 42.78], [-1.29, -4.28, 42.74], [2.86, -10.88, 42.65], [-2.95, -10.88, 42.65], [4.54, -9.03, 42.55], [1.41, -13.05, 42.51], [-4.0, -8.56, 42.51], [3.13, -6.85, 42.44], [-1.28, -10.81, 40.77], [-1.4, -6.79, 40.72], [0.21, -4.74, 40.71], [-0.98, -14.98, 40.55], [0.22, -8.77, 40.51], [-5.6, -8.77, 40.51], [1.43, -2.57, 40.46], [0.24, -12.81, 40.3], [1.84, -10.75, 40.29], [1.73, -6.73, 40.24], [-2.69, -10.7, 38.57], [4.45, -8.98, 38.5], [-0.96, -4.5, 38.5], [-4.09, -8.51, 38.46], [-2.41, -6.66, 38.36], [3.4, -6.66, 38.37], [1.74, -13.26, 38.27], [-0.96, -8.83, 38.24], [-1.37, -12.79, 38.23], [3.14, -11.07, 38.16], [1.73, -6.59, 36.5], [-3.98, -11.01, 36.44], [0.24, -0.51, 36.43], [1.43, -10.75, 36.27], [0.23, -12.99, 36.23], [0.22, -4.55, 36.23], [-0.98, -15.24, 36.19], [0.21, -8.58, 36.02], [-1.39, -6.53, 36.01], [-1.28, -2.51, 35.96], [3.12, -6.45, 34.31], [1.86, -13.17, 34.24], [-4.38, -8.73, 34.27], [-1.3, -12.7, 34.22], [-2.97, -10.87, 34.09], [2.86, -10.85, 34.08], [-1.25, -9.05, 33.9], [1.38, -4.59, 33.92], [1.81, -8.53, 33.87], [-2.65, -6.85, 33.9], [-1.3, -2.38, 32.2], [4.46, -6.77, 32.24], [0.21, -13.14, 32.25], [-0.99, -6.53, 31.96], [0.2, -0.37, 32.05], [0.24, -8.72, 31.72], [1.42, -10.97, 31.85], [0.24, -4.36, 31.65], [-3.93, -10.72, 31.72], [-4.21, -6.74, 31.89], [3.17, -10.69, 30.0], [-1.59, -8.82, 29.68], [-0.68, -13.05, 29.92], [1.89, -8.54, 29.67], [3.56, -6.67, 29.88], [-2.75, -6.66, 30.0], [1.94, -4.8, 29.84], [4.98, -8.79, 29.75], [-1.58, -4.47, 29.75], [-2.38, -11.16, 29.78]], "largest_force_eV_per_A": 0.038}, "notes_on_the_results": {"warnings": ["The comparison with measurements had no search of the whole zone, and took every spin–orbit shift from r²SCAN, so it doesn't test how the edges of Bi₂O₂Se are found here."]}, "run_times": ["structure search with the learned potential PET-MAD and D3 (220 atoms): 468 s on 16 vCPUs (Intel Xeon).", "r²SCAN+rVV10 potentials and edges of a bulk crystal in our DFT code, 2 runs (5 to 40 atoms): 5 to 16 s each on 16 vCPUs (AMD EPYC, Intel Xeon).", "HSE06 band edges of a bulk crystal in our DFT code, 2 runs (5 to 40 atoms): 6 to 53 s each on 16 vCPUs (AMD EPYC, Intel Xeon).", "r²SCAN+rVV10 relaxation of a slab in our DFT code, 5 runs (100 to 220 atoms): 90 to 551 s each on 16 vCPUs (AMD EPYC, Intel Xeon).", "r²SCAN+rVV10 single point of a slab in our DFT code, 5 runs (100 to 220 atoms): 29 to 266 s each on 16 vCPUs (AMD EPYC, Intel Xeon).", "HSE06 band edges of Bi₂O₂Se, at listed points and over the zone, in our DFT code (5 atoms): 14 s on 16 vCPUs (AMD EPYC).", "HSE06 band edges of Bi₂O₂Se over the zone, without and with spin–orbit coupling, each started from r²SCAN, in our DFT code (5 atoms): 34 s on 16 vCPUs (Intel Xeon).", "HSE06 band edges of Mg₃P₂, at listed points and over the zone, in our DFT code (40 atoms): 36 s on 16 vCPUs (Intel Xeon)."]}